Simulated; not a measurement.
{"reaction": "MoO2(acac)2 + HI → MoO(acac)2(OH)I", "what": "Addition in the gas: the H–I bond of HI adds across Mo=O, with I going to Mo.", "abbreviations": {"acac": "acetylacetonate, C5H7O2"}, "about": "One reaction of two uncharged molecules in the gas. The first is a precursor for atomic layer or chemical vapour deposition, a fragment of one or the product of its earlier exchanges, and the other a co-reactant, etchant, by-product or radical that it may meet. Such reactions run where doses overlap, and are only analogues of those on a surface. The reaction was listed by rule, so the same pair may react faster in another way, and its molecules may never have been made. Each is taken as a monomer, though some, such as BH3 and many of Al's, dimerise. Formulas show which atoms are joined, and no multiple bonds.", "method": {"program": "PySCF 2.15.1, in Gaussian basis sets with density fitting. Elements beyond Kr have scalar-relativistic core potentials, and lighter ones no relativity.", "search": "The learned potential OrbMol-v2 searched each molecule's shapes, conformers and spins. It sought the path from random guesses with the bonds half made, and by drawing the free molecules together, and followed each saddle down on both sides. Isomers of one complex are taken to interconvert freely.", "structures": "The lowest few forms of each molecule and the lowest path's saddles were relaxed in ωB97X-D3(BJ), in def2-TZVP with def2-SVP on C and H. So were that path's intermediates, and the reactants' complex and the deepest one where the potential binds them by over 34 kJ/mol, in one whole spin. That functional also gave the harmonic vibrations (by finite differences), the dipoles, the Mayer bond orders and the Hirshfeld charges, whose free atoms are spherical, spin-restricted Hartree–Fock ones.", "energies": "Single points on those structures in def2-TZVPD, with no counterpoise correction. ωB97M-V is the main method, and each molecule has the spin that is lowest in it. Open shells are unrestricted, and so is a singlet saddle, pair's complex or molecule with a partly filled d shell, where ωB97X-D3(BJ) finds that lower. Those states were tested for stability only in that functional, from which the others start. The d⁰ molecules of Cr, Ru and Os were tested too, unless a doubt says otherwise, but are taken as open shells only where all four functionals prefer that by 8 kJ/mol or more, since exact exchange favours it. Other singlet molecules are restricted and untested. r²SCAN has no exact exchange, and usually puts barriers too low. Spin–orbit coupling is left out, but for the levels of free O, OH and halogen atoms, which are from separate first-order PBE0 runs in our DFT code.", "thermal_terms": "Ideal gases at 1 bar, of rigid rotors with unscaled harmonic vibrations, each in one conformer. The entropy of modes under about 100 cm⁻¹ is damped by Grimme's formula. All the methods share these terms.", "rates": "Transition-state theory from the free reactants over each saddle, with Eckart's tunnelling. That is in series with their meeting, as hard spheres 5 Å across, and with the products' parting, by detailed balance with such a meeting (or for a single product, with its falling apart at kT/h). They're forward rates, in the limit of high pressure, with any complex in a steady state. An error of 10 kJ/mol changes one eightfold at 300 °C. The shared entropies' error can be tenfold too, and isn't in the spread."}, "known_errors": ["Against measurements on small molecules, ωB97M-V missed three of our five marks. Its reaction enthalpies are off by 7 kJ/mol on average (8%) in 27 cases with no transition metal, which passed, and by 20 (24%) in 14 with one, which missed. Its 16 rates of abstraction are off threefold on average, which passed. Its 12 other rates are off twentyfold, and their changes between like cases by 106%, which missed. The worst are its only two of transition metals: Ti(NMe2)4 with NH3 is ten million times too slow, for no known reason, and Fe(CO)4 with H2, which changes spin, 20,000 times too fast. Its 20 activation energies are off by 7 kJ/mol (42%), which missed. In that order CCSD(T), which lacks that Ti case, is off by 6%, 16%, elevenfold, eightfold and 21%. Four more cases have no calculated rate. Nearly all the rates are of silanes and germanes, and none is of Mo, W, Ru, Rh or Ir, nor of an exchange between centres, a silylation, an addition to an oxo or a transfer of O.", "In 47 random cases with a rate, most of them small, a separate search from other random starts gave one over ten times higher in 1 (2%), by 300,000 times, and over ten times lower in 2.", "DFT refines only the potential's lowest saddle for a stage, unless that fails. "], "molecules": {"MoO2(acac)2": {"spin": "singlet", "charges_e": ["Mo +0.93"], "dipole_D": 7.13, "symmetry_number": 2}, "HI": {"spin": "singlet", "reacting_bonds": ["H–I 1.61 Å, order 0.99"], "dipole_D": 0.51, "symmetry_number": 1}, "MoO(acac)2(OH)I": {"search": "This form is from a further search, which started from a like molecule's form. It's 10 kJ/mol under the first search's in ωB97M-V, from which the path was sought.", "spin": "singlet", "reacting_bonds": ["Mo–I 2.75 Å, order 1.04", "H–O 1.01 Å, order 0.86"], "charges_e": ["Mo +0.92"], "dipole_D": 5.91, "symmetry_number": 1}}, "the_parted_bond_in_the_product": "H–I 4.87 Å, order 0.00", "reaction_enthalpy_at_298_K_kJ_mol": {"ωB97M-V": 18.9, "PW6B95-D3(BJ)": 5.4, "PBE0-D3(BJ)": -2.0, "r²SCAN-D4": 4.0, "range": "20.9 kJ/mol, of values near zero", "signs": "too near zero to tell"}, "of_which_zero_point_kJ_mol": 14.3, "reaction_entropy_at_298_K_J_mol_K": -149.2, "ωB97M-V_reaction_free_energy_at_1_bar_kJ_mol": {"100 °C": 74.9, "200 °C": 90.2, "300 °C": 105.5, "400 °C": 120.7}, "paths": [{"whole_spin": "singlet", "tries": 184, "path": "The lowest found. A lower one may exist.", "stages": [{"saddle_between": "the reactants' complex and the product, by descents on the potential, whose saddle is like this one", "imaginary_mode_cm-1": "142i", "enthalpy_over_the_free_reactants_at_298_K_kJ_mol": {"ωB97M-V": 59.8, "PW6B95-D3(BJ)": 50.9, "PBE0-D3(BJ)": 43.3, "r²SCAN-D4": 31.8, "range": "28.0 kJ/mol, 60% of their mean size", "signs": "agree"}, "of_which_zero_point_kJ_mol": 11.8, "entropy_at_298_K_J_mol_K": -161.8, "parting": ["H–I 2.29 Å, order 0.20"], "forming": ["Mo–I 3.44 Å, order 0.46", "H–O 1.01 Å, order 0.78"], "charge_on_the_first_reactants_atoms_e": 0.36, "structure_Å": "Mo 0.00 0.00 0.00; C -0.41 -3.76 1.71; H 0.20 -4.65 1.93; H -0.59 -3.19 2.64; H -1.39 -4.06 1.31; C 0.26 -2.84 0.75; O -0.49 -1.80 0.42; C 1.52 -3.05 0.24; H 2.06 -3.94 0.54; C 2.10 -2.20 -0.76; C 3.40 -2.63 -1.40; H 3.42 -3.71 -1.57; H 3.56 -2.08 -2.33; H 4.22 -2.38 -0.70; O 1.60 -1.11 -1.13; C -2.21 -0.45 -3.75; H -1.77 -1.40 -4.11; H -2.44 0.20 -4.61; H -3.13 -0.70 -3.21; C -1.25 0.20 -2.80; O -0.91 -0.52 -1.80; C -0.75 1.49 -3.03; H -1.09 2.04 -3.91; C 0.27 2.03 -2.25; C 0.93 3.33 -2.61; H 0.81 4.03 -1.77; H 0.52 3.77 -3.52; H 2.01 3.15 -2.73; O 0.75 1.46 -1.20; O -1.32 0.90 0.37; O 1.45 0.41 1.03; I -0.48 -0.20 3.40; H 1.15 0.55 1.98"}]}], "rates": {"°C": [100, 200, 300, 400], "log10_rate_constant_cm3_per_molecule_and_s": {"ωB97M-V": [-23.3, -21.4, -20.1, -19.2], "PW6B95-D3(BJ)": [-22.0, -20.4, -19.3, -18.5], "PBE0-D3(BJ)": [-21.0, -19.5, -18.6, -17.9], "r²SCAN-D4": [-19.4, -18.3, -17.6, -17.0], "range": [3.9, 3.1, 2.5, 2.2]}, "ωB97M-V_log10_chance_per_collision": [-13.6, -11.8, -10.6, -9.7], "ωB97M-V_limited_at_300_°C_by": "a saddle", "ωB97M-V_tunnelling_factor_at_the_highest_saddle": [1.0, 1.0, 1.0, 1.0]}, "doubts": ["A single product has to lose its energy in collisions, so at a reactor's low pressure the rate can be far lower, or the product may fall apart in another way."], "run_times": ["search over shapes, conformers and spins, with the learned potential OrbMol-v2, 2 runs (31 to 33 atoms): 189 to 289 s each on 16 vCPUs (AMD EPYC).", "ωB97X-D3(BJ) relaxations and vibrations, and single points in four functionals, in PySCF, 4 runs (31 to 33 atoms): 3,719 to 15,457 s each on 32 vCPUs (AMD EPYC, Intel Xeon).", "search over shapes, conformers and spins, with the learned potential OrbMol-v2 (2 atoms): 7 s on 4 vCPUs (Intel Xeon).", "ωB97X-D3(BJ) relaxations and vibrations, and single points in four functionals, in PySCF (2 atoms): 11 s on 4 vCPUs (AMD EPYC).", "search for a reaction's path, with the learned potential OrbMol-v2, 2 runs (33 atoms): 1,373 to 1,884 s each on 16 vCPUs (AMD EPYC).", "ωB97X-D3(BJ) saddle search and vibrations, and single points in four functionals, in PySCF (33 atoms): 6,283 s on 32 vCPUs (AMD EPYC)."]}